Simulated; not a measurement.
{"subject": "Diffusion of O along the (11-22)[1-100] symmetric tilt boundary of Ru (hcp)", "series": ["Solutes and the host's own atoms diffusing along the (11-22)[1-100] symmetric tilt boundary of Ru (hcp), in which the moving element changes", "Diffusion of O along grain boundaries of Ru (hcp), in which the boundary changes", "Diffusion of O along the (11-22)[1-100] symmetric tilt boundary of metals, in which the host changes"], "method": "Plane-wave PAW r²SCAN, at a cutoff of 540 eV, with no spin–orbit coupling, zero-point energy, tunnelling or entropy. The periodic cell has 176 sites and one defect, 10.1 Å from its images. Its size is fixed, as are the atoms at its second boundary, 12.7 Å away. The perfect crystal's cell has 96 sites, and meshes that are about as dense. A learned potential proposed the defect's forms and the hops between them, some of several atoms at once, within about 4.5 Å of the boundary. An optimiser of ours then relaxed on r²SCAN's forces the forms that might be lowest, and the forms and saddles of the lowest routes, aiming at 0.03 eV/Å, on 4 k-points and with a Gaussian smearing of 0.25 eV. Those runs had no spin. Hops in which atoms pass from site to site in a ring round the cell were left out. Each relaxed hop was traced from end to end, in steps that move no atom by more than about 1 Å, so a short one may have no points but its ends and its top. No frequencies were calculated. Each energy is a single point on 25 k-points, with a search for lower electronic states, extrapolated from a smearing of 0.15 eV. There the program solves a few k-points and interpolates to the rest, and the search's trials take a coarser mesh. The other methods are such single points on r²SCAN's deciding structures, on 25 k-points, scaled to their own volume of Ru: PBEsol (510 eV, lengths × 0.9954) and RPBE (510 eV, lengths × 1.0116). Lengths, charges and moments are r²SCAN's. A route is a chain of hops that carries O on without end, at least partly along the named direction, and its migration barrier is its highest point over that defect's lowest form. Each activation energy counts from the lowest state in its own cell, so where the boundary binds the mover it can have a higher one than the crystal and still carry more. An activation energy adds the cost of forming that defect from the lowest state of O in the same cell, with the host's atoms taken from or given to the perfect crystal. O was made to travel only as an interstitial.", "known_errors": "In random cases without a gap, a second search, twice as hard and on another potential, changed the easiest direction's value by 0.03 eV on average (2% of the mean value), and by over 0.1 eV in 4 of 32, and the other direction's by 0.02 eV on average (1% of the mean value), and by over 0.1 eV in 3 of 32. In tests, mostly of metals' grain boundaries, a new search in a cell of about twice the area changed the easiest direction's value by 0.15 eV on average (8% of the mean value), and by over 0.1 eV in 7 of 12, and the other direction's by 0.13 eV on average (6% of the mean value), and by over 0.1 eV in 3 of 11. One ordered boundary or interface at 0 K isn't a real one, which is more disordered and has many routes.", "lab_check": "This sort missed its lab check, of activation energies in metals. Differences between guests in one metal were off by 0.41 eV, or 148% of their measured size. Differences between metals' self-diffusion were off by 0.50 eV, or 54% of their measured size. Most guests' measurements are of the triple product, which includes segregation, and were compared with the route's top over the guest in the perfect crystal. The median of three of our higher-energy boundaries stood for a polycrystal. Each was taken in its easiest direction, though a real polycrystal needs the harder ones too.", "clean_boundary": {"method": "r²SCAN", "crystal": "hcp", "disorientation_deg": 64.8, "energy_J_m2": 0.768, "excess_volume_A": 0.13, "work_of_separation_J_m2": 6.07, "roomiest_hole_radius_A": 2.03, "roomiest_hole_radius_in_the_bulk_A": 1.89, "repeat_in_coincidence_cells": 1, "found_by": "A search of 2,347 trials on interatomic potentials, ranked by the learned PET-MAD, varied the grains' slide, the boundary's number of atoms and its repeat, at the crystal's composition. r²SCAN relaxed the lowest candidates, and this is the lowest of those that ended soundly, or the simplest that ties with it."}, "in_the_perfect_crystal": [{"defect": "O on a site", "searched": {"PET-MAD": {"starts": 5, "forms": 1}, "r²SCAN": {"forms": 1}}, "forms": [{"form": "A", "O": {"neighbours_A": {"Ru": [1.97, 1.97, 1.97]}, "next_atom_beyond_those_A": 2.92, "Voronoi_volume_A3": 13.0, "from_the_nearest_Ru_site_A": 1.0, "Bader_charge_e": -0.89}, "over_the_lowest_form_eV": {"r²SCAN": 0.0}}], "lowest_form_over_the_lowest_state_of_O_here_eV": {"r²SCAN": 0.29, "PBEsol": 0.32, "RPBE": 0.17}}, {"defect": "O as an interstitial", "searched": {"PET-MAD": {"starts": 23, "forms": 2, "paths": 17}, "r²SCAN": {"forms": 2, "paths": 1, "further_tops_looked_at": 1}}, "forms": [{"form": "A", "O": {"neighbours_A": {"Ru": [1.87, 1.9, 1.91, 1.91]}, "next_atom_beyond_those_A": 2.8, "Voronoi_volume_A3": 9.8, "Bader_charge_e": -0.98}, "over_the_lowest_form_eV": {"r²SCAN": 0.0}}, {"form": "B", "O": {"neighbours_A": {"Ru": [1.97, 1.97, 1.97, 2.15, 2.15, 2.15]}, "next_atom_beyond_those_A": 3.27, "Voronoi_volume_A3": 8.8, "Bader_charge_e": -1.05}, "over_the_lowest_form_eV": {"r²SCAN": 0.46}}], "lowest_form_over_the_lowest_state_of_O_here_eV": {"r²SCAN": 0.0, "PBEsol": 0.0, "RPBE": 0.0}, "main_hops": [{"hop": 1, "between_forms": ["B", "B"], "atoms_that_move_A": [["O", 2.13]], "O_at_the_top": {"neighbours_A": {"Ru": [1.84, 1.84, 1.84]}, "next_atom_beyond_those_A": 2.68, "Voronoi_volume_A3": 9.6, "Bader_charge_e": -0.95}, "top_over_its_two_ends_eV": {"r²SCAN": [0.67, 0.67]}, "top_over_the_lowest_form_eV": {"r²SCAN": 1.13}}], "lowest_route_in_any_direction": {"hops_in_a_repeat": 2, "repeat_A": 4.26, "highest_hop": 1, "migration_barrier_eV": {"r²SCAN": 1.13, "PBEsol": 1.04, "RPBE": 0.99}}}], "at_the_boundary": [{"defect": "O on a site", "searched": {"PET-MAD": {"starts": 20, "forms": 6}, "r²SCAN": {"forms": 3}}, "forms": [{"form": "A", "O": {"height_A": 0.72, "neighbours_A": {"Ru": [1.96, 2.03, 2.11]}, "next_atom_beyond_those_A": 2.56, "Voronoi_volume_A3": 13.3, "from_the_nearest_Ru_site_A": 0.95, "Bader_charge_e": -0.91}, "over_the_lowest_form_eV": {"r²SCAN": 0.0}}], "lowest_form_over_the_lowest_state_of_O_here_eV": {"r²SCAN": 0.45, "PBEsol": 0.47, "RPBE": 0.31}}, {"defect": "O as an interstitial", "searched": {"PET-MAD": {"starts": 62, "forms": 15, "paths": 292}, "r²SCAN": {"forms": 6, "paths": 8, "further_tops_looked_at": 1}}, "forms": [{"form": "A", "O": {"height_A": 0.0, "neighbours_A": {"Ru": [1.96, 2.02, 2.02, 2.02, 2.02]}, "next_atom_beyond_those_A": 3.15, "Voronoi_volume_A3": 9.9, "Bader_charge_e": -1.03}, "over_the_lowest_form_eV": {"r²SCAN": 0.0}}, {"form": "B", "O": {"height_A": 0.0, "neighbours_A": {"Ru": [2.0, 2.0, 2.04, 2.24, 2.25, 2.27]}, "next_atom_beyond_those_A": 2.67, "Voronoi_volume_A3": 9.2, "Bader_charge_e": -1.01}, "over_the_lowest_form_eV": {"r²SCAN": 0.23}}, {"form": "C", "O": {"height_A": 0.81, "neighbours_A": {"Ru": [1.89, 1.9, 1.92, 1.98]}, "next_atom_beyond_those_A": 2.82, "Voronoi_volume_A3": 10.2, "Bader_charge_e": -0.98}, "over_the_lowest_form_eV": {"r²SCAN": 0.41}}, {"form": "D", "O": {"height_A": 0.0, "neighbours_A": {"Ru": [1.86, 1.87, 1.87, 2.0]}, "next_atom_beyond_those_A": 2.89, "Voronoi_volume_A3": 10.0, "Bader_charge_e": -0.98}, "over_the_lowest_form_eV": {"r²SCAN": 0.66}}], "lowest_form_over_the_lowest_state_of_O_here_eV": {"r²SCAN": 0.0, "PBEsol": 0.0, "RPBE": 0.0}, "main_hops": [{"hop": 1, "between_forms": ["B", "A"], "atoms_that_move_A": [["O", 1.29]], "O_at_the_top": {"height_A": 0.0, "neighbours_A": {"Ru": [1.98, 1.99, 2.0, 2.0]}, "next_atom_beyond_those_A": 2.41, "Voronoi_volume_A3": 9.2, "Bader_charge_e": -1.02}, "top_over_its_two_ends_eV": {"r²SCAN": [0.55, 0.78]}, "top_over_the_lowest_form_eV": {"r²SCAN": 0.78}}, {"hop": 2, "between_forms": ["C", "B"], "atoms_that_move_A": [["O", 1.94]], "O_at_the_top": {"height_A": 0.69, "neighbours_A": {"Ru": [1.87, 1.9, 1.9]}, "next_atom_beyond_those_A": 2.48, "Voronoi_volume_A3": 10.3, "Bader_charge_e": -0.97}, "top_over_its_two_ends_eV": {"r²SCAN": [0.39, 0.57]}, "top_over_the_lowest_form_eV": {"r²SCAN": 0.8}}, {"hop": 3, "between_forms": ["A", "B"], "atoms_that_move_A": [["O", 2.41]], "O_at_the_top": {"height_A": 0.0, "neighbours_A": {"Ru": [1.86, 1.86, 1.86]}, "next_atom_beyond_those_A": 2.58, "Voronoi_volume_A3": 10.8, "Bader_charge_e": -0.95}, "top_over_its_two_ends_eV": {"r²SCAN": [0.82, 0.59]}, "top_over_the_lowest_form_eV": {"r²SCAN": 0.82}}, {"hop": 4, "between_forms": ["B", "D"], "atoms_that_move_A": [["O", 1.31]], "O_at_the_top": {"height_A": 0.0, "neighbours_A": {"Ru": [1.84, 1.86, 1.86]}, "next_atom_beyond_those_A": 2.37, "Voronoi_volume_A3": 10.1, "Bader_charge_e": -0.95}, "top_over_its_two_ends_eV": {"r²SCAN": [0.61, 0.18]}, "top_over_the_lowest_form_eV": {"r²SCAN": 0.84}}, {"hop": 5, "between_forms": ["D", "C"], "atoms_that_move_A": [["O", 1.31]], "O_at_the_top": {"height_A": 0.35, "neighbours_A": {"Ru": [1.88, 1.91, 1.91, 2.08, 2.35]}, "next_atom_beyond_those_A": 2.96, "Voronoi_volume_A3": 9.8, "Bader_charge_e": -1.01}, "top_over_its_two_ends_eV": {"r²SCAN": [0.49, 0.74]}, "top_over_the_lowest_form_eV": {"r²SCAN": 1.15}}], "lowest_route_along_[1-100]": {"hops_in_a_repeat": 5, "repeat_A": {"[1-100]": 4.68, "[11-2-3]": 0.0}, "highest_hop": 5, "migration_barrier_eV": {"r²SCAN": 1.15, "PBEsol": 1.17, "RPBE": 1.03}}, "lowest_route_along_[11-2-3]": {"hops_in_a_repeat": 4, "repeat_A": {"[1-100]": 0.0, "[11-2-3]": 5.05}, "highest_hop": 3, "migration_barrier_eV": {"r²SCAN": 0.82, "PBEsol": 0.8, "RPBE": 0.68}}}], "result": {"in the perfect crystal": {"carried_in_r²SCAN_by": "O as an interstitial", "activation_energy_eV": {"r²SCAN": 1.13, "PBEsol": 1.04, "RPBE": 0.99}}, "along [1-100]": {"carried_in_r²SCAN_by": "O as an interstitial", "activation_energy_eV": {"r²SCAN": 1.15, "PBEsol": 1.17, "RPBE": 1.03}}, "along [11-2-3]": {"carried_in_r²SCAN_by": "O as an interstitial", "activation_energy_eV": {"r²SCAN": 0.82, "PBEsol": 0.8, "RPBE": 0.68}}, "segregation_energy_eV_negative_if_bound": {"r²SCAN": -0.67, "PBEsol": -0.7, "RPBE": -0.59}, "easiest_top_over_the_lowest_state_in_the_perfect_crystal_eV": {"r²SCAN": 0.15, "PBEsol": 0.11, "RPBE": 0.09}, "easiest_direction_less_the_perfect_crystal_eV": {"r²SCAN": -0.31, "PBEsol": -0.24, "RPBE": -0.31}, "agreement": "The methods agree on the sign. In r²SCAN, PBEsol and RPBE the activation energy is lower along the boundary. They span 0.07 eV, or 23% of the largest.", "with_the_segregation_energy_counted": {"about": "That difference plus the segregation energy is the change in the activation energy of the flux of O, while it's dilute and in equilibrium with the perfect crystal. A strongly bound one soon fills its sites, and then gains less.", "easiest_direction_less_the_perfect_crystal_eV": {"r²SCAN": -0.98, "PBEsol": -0.93, "RPBE": -0.9}, "agreement": "The methods agree on the sign. In r²SCAN, PBEsol and RPBE that flux has a lower activation energy along the boundary. They span 0.08 eV, or 8% of the largest."}, "log10_rates": {"about": "The common logarithm of (kT/h) exp(−E/kT), per second, with that activation energy as E. The prefactor is assumed, and entropies and correlation are left out, so it may be off by a few powers of ten.", "at_100_C": {"easiest direction": {"r²SCAN": 1.8, "PBEsol": 2.1, "RPBE": 3.7, "spread": 1.9}, "perfect crystal": {"r²SCAN": -2.4, "PBEsol": -1.2, "RPBE": -0.5, "spread": 1.9}}, "at_400_C": {"easiest direction": {"r²SCAN": 7.0, "PBEsol": 7.2, "RPBE": 8.1, "spread": 1.1}, "perfect crystal": {"r²SCAN": 4.7, "PBEsol": 5.4, "RPBE": 5.7, "spread": 1.0}}}}, "structures": {"of": "O as an interstitial, at the boundary, relaxed in r²SCAN", "cell_A": [[9.3673, 5.0477, 0.0], [0.0, 10.0955, 0.0], [0.0, 0.0, 25.3809]], "boundary_at_z_A": 12.69, "symbols": "Ru Ru Ru Ru Ru Ru Ru Ru Ru Ru Ru Ru Ru Ru Ru Ru Ru Ru Ru Ru Ru Ru Ru Ru Ru Ru Ru Ru Ru Ru Ru Ru Ru Ru Ru Ru Ru Ru Ru Ru Ru Ru Ru Ru Ru Ru Ru Ru Ru Ru Ru Ru Ru Ru Ru Ru Ru Ru Ru Ru Ru Ru Ru Ru Ru Ru Ru Ru Ru Ru Ru Ru Ru Ru Ru Ru Ru Ru Ru Ru Ru Ru Ru Ru Ru Ru Ru Ru Ru Ru Ru Ru Ru Ru Ru Ru Ru Ru Ru Ru Ru Ru Ru Ru Ru Ru Ru Ru Ru Ru Ru Ru Ru Ru Ru Ru Ru Ru Ru Ru Ru Ru Ru Ru Ru Ru Ru Ru Ru Ru Ru Ru Ru Ru Ru Ru Ru Ru Ru Ru Ru Ru Ru Ru Ru Ru Ru Ru Ru Ru Ru Ru Ru Ru Ru Ru Ru Ru Ru Ru Ru Ru Ru Ru Ru Ru Ru Ru Ru Ru Ru Ru Ru Ru Ru Ru O", "lowest_form_A": [[0.76, 2.33, 0.0], [1.58, 4.86, 0.0], [3.11, 3.06, 1.25], [3.92, 0.54, 1.25], [3.11, 3.06, 24.13], [3.92, 0.54, 24.13], [0.76, 7.38, 0.0], [1.58, 9.9, 0.0], [3.11, 8.11, 1.25], [3.92, 5.59, 1.25], [3.11, 8.11, 24.13], [3.92, 5.59, 24.13], [5.45, 7.38, 0.0], [6.26, 9.9, 0.0], [7.79, 8.11, 1.25], [8.6, 5.59, 1.25], [7.79, 8.11, 24.13], [8.6, 5.59, 24.13], [5.45, 12.43, 0.0], [6.26, 14.95, 0.0], [7.79, 13.16, 1.25], [8.6, 10.64, 1.25], [7.79, 13.16, 24.13], [8.6, 10.64, 24.13], [1.58, 1.25, 2.32], [0.76, 3.77, 2.32], [3.91, 1.97, 3.5], [3.12, 4.5, 3.5], [1.56, 2.69, 4.62], [0.78, 0.17, 4.62], [3.91, 3.43, 5.78], [3.12, 0.91, 5.77], [0.78, 1.62, 6.9], [1.56, 4.14, 6.9], [3.12, 2.36, 8.06], [3.91, 4.88, 8.05], [0.78, 3.08, 9.18], [1.56, 0.55, 9.17], [3.94, 1.27, 10.35], [3.12, 3.81, 10.34], [1.68, 1.85, 11.39], [0.78, 4.64, 11.36], [3.94, 2.68, 12.69], [3.15, 0.13, 12.69], [1.68, 1.85, 13.99], [0.78, 4.64, 14.02], [3.12, 3.81, 15.04], [3.94, 1.27, 15.03], [0.78, 3.08, 16.2], [1.56, 0.55, 16.22], [3.12, 2.36, 17.32], [3.91, 4.88, 17.33], [0.78, 1.62, 18.48], [1.56, 4.14, 18.49], [3.91, 3.43, 19.61], [3.12, 0.9, 19.61], [1.56, 2.69, 20.76], [0.78, 0.17, 20.77], [3.91, 1.97, 21.88], [3.12, 4.5, 21.88], [0.76, 3.77, 23.06], [1.58, 1.25, 23.06], [1.58, 6.3, 2.32], [0.76, 8.82, 2.32], [3.91, 7.02, 3.5], [3.12, 9.54, 3.5], [1.56, 7.74, 4.61], [0.78, 5.22, 4.62], [3.91, 8.48, 5.77], [3.12, 5.95, 5.78], [0.78, 6.66, 6.89], [1.57, 9.18, 6.89], [3.13, 7.41, 8.05], [3.9, 9.93, 8.05], [0.78, 8.13, 9.17], [1.58, 5.6, 9.15], [3.9, 6.32, 10.34], [3.11, 8.83, 10.36], [1.58, 7.05, 11.44], [0.76, 9.54, 11.44], [3.94, 7.76, 12.69], [3.13, 5.25, 12.69], [1.58, 7.06, 13.94], [0.76, 9.54, 13.94], [3.11, 8.83, 15.03], [3.9, 6.32, 15.04], [0.78, 8.13, 16.22], [1.58, 5.6, 16.23], [3.13, 7.41, 17.33], [3.9, 9.93, 17.33], [0.78, 6.66, 18.49], [1.57, 9.18, 18.5], [3.91, 8.48, 19.61], [3.12, 5.95, 19.61], [1.56, 7.74, 20.77], [0.78, 5.22, 20.77], [3.91, 7.02, 21.88], [3.12, 9.54, 21.88], [0.76, 8.82, 23.06], [1.58, 6.3, 23.06], [6.26, 6.3, 2.32], [5.45, 8.82, 2.32], [8.59, 7.02, 3.5], [7.8, 9.54, 3.5], [6.25, 7.74, 4.62], [5.47, 5.22, 4.62], [8.59, 8.48, 5.78], [7.81, 5.95, 5.78], [5.46, 6.66, 6.9], [6.25, 9.19, 6.9], [7.81, 7.4, 8.06], [8.59, 9.93, 8.04], [5.46, 8.12, 9.17], [6.25, 5.6, 9.18], [8.61, 6.32, 10.36], [7.78, 8.86, 10.33], [6.23, 7.01, 11.4], [5.46, 9.55, 11.43], [8.26, 7.76, 12.69], [7.74, 5.22, 12.69], [6.23, 7.01, 13.98], [5.46, 9.55, 13.95], [7.78, 8.86, 15.05], [8.61, 6.32, 15.02], [5.46, 8.12, 16.21], [6.25, 5.6, 16.21], [7.81, 7.4, 17.32], [8.59, 9.93, 17.34], [5.46, 6.67, 18.49], [6.25, 9.19, 18.49], [8.59, 8.48, 19.61], [7.81, 5.95, 19.6], [6.25, 7.74, 20.77], [5.46, 5.22, 20.77], [8.59, 7.02, 21.88], [7.8, 9.54, 21.88], [5.45, 8.82, 23.06], [6.26, 6.3, 23.06], [6.26, 11.34, 2.32], [5.45, 13.87, 2.32], [8.59, 12.07, 3.5], [7.8, 14.59, 3.5], [6.24, 12.79, 4.62], [5.47, 10.26, 4.62], [8.59, 13.53, 5.77], [7.81, 11.0, 5.77], [5.46, 11.71, 6.9], [6.25, 14.23, 6.89], [7.81, 12.45, 8.05], [8.59, 14.98, 8.06], [5.46, 13.17, 9.17], [6.26, 10.65, 9.17], [8.58, 11.39, 10.34], [7.79, 13.89, 10.37], [6.25, 12.08, 11.43], [5.43, 14.6, 11.43], [8.59, 12.82, 12.69], [7.75, 10.33, 12.69], [6.25, 12.08, 13.95], [5.43, 14.6, 13.95], [7.79, 13.89, 15.02], [8.58, 11.39, 15.04], [5.46, 13.17, 16.21], [6.26, 10.65, 16.22], [7.81, 12.45, 17.33], [8.59, 14.98, 17.32], [5.46, 11.71, 18.49], [6.25, 14.24, 18.49], [8.59, 13.53, 19.61], [7.81, 11.0, 19.61], [6.24, 12.79, 20.77], [5.47, 10.26, 20.77], [8.59, 12.07, 21.88], [7.8, 14.59, 21.88], [5.45, 13.87, 23.06], [6.26, 11.34, 23.06], [0.8, 3.12, 12.69]], "top_of_the_easiest_route_A": [[0.76, 2.33, 0.0], [1.58, 4.86, 0.0], [3.11, 3.06, 1.25], [3.92, 0.54, 1.25], [3.11, 3.06, 24.13], [3.92, 0.54, 24.13], [0.76, 7.38, 0.0], [1.58, 9.9, 0.0], [3.11, 8.11, 1.25], [3.92, 5.59, 1.25], [3.11, 8.11, 24.13], [3.92, 5.59, 24.13], [5.45, 7.38, 0.0], [6.26, 9.9, 0.0], [7.79, 8.11, 1.25], [8.6, 5.59, 1.25], [7.79, 8.11, 24.13], [8.6, 5.59, 24.13], [5.45, 12.43, 0.0], [6.26, 14.95, 0.0], [7.79, 13.16, 1.25], [8.6, 10.64, 1.25], [7.79, 13.16, 24.13], [8.6, 10.64, 24.13], [1.58, 1.25, 2.32], [0.76, 3.77, 2.32], [3.91, 1.97, 3.5], [3.12, 4.5, 3.5], [1.56, 2.69, 4.61], [0.78, 0.16, 4.61], [3.91, 3.43, 5.77], [3.12, 0.91, 5.77], [0.78, 1.62, 6.88], [1.57, 4.14, 6.88], [3.13, 2.36, 8.04], [3.91, 4.88, 8.04], [0.77, 3.09, 9.12], [1.56, 0.53, 9.13], [3.98, 1.27, 10.35], [3.14, 3.83, 10.33], [1.7, 1.95, 11.2], [0.76, 4.51, 11.41], [3.94, 2.7, 12.69], [3.12, 0.16, 12.69], [1.7, 1.95, 14.19], [0.76, 4.51, 13.96], [3.14, 3.83, 15.06], [3.98, 1.27, 15.03], [0.77, 3.09, 16.26], [1.56, 0.53, 16.26], [3.13, 2.36, 17.34], [3.91, 4.88, 17.34], [0.78, 1.62, 18.5], [1.57, 4.14, 18.5], [3.91, 3.43, 19.61], [3.12, 0.9, 19.61], [1.56, 2.69, 20.77], [0.78, 0.16, 20.77], [3.91, 1.97, 21.88], [3.12, 4.5, 21.88], [0.76, 3.77, 23.06], [1.58, 1.25, 23.06], [1.58, 6.3, 2.32], [0.76, 8.82, 2.32], [3.91, 7.02, 3.49], [3.12, 9.54, 3.5], [1.56, 7.74, 4.61], [0.78, 5.22, 4.61], [3.91, 8.48, 5.77], [3.12, 5.96, 5.77], [0.78, 6.66, 6.89], [1.56, 9.18, 6.88], [3.12, 7.4, 8.05], [3.91, 9.92, 8.04], [0.78, 8.12, 9.17], [1.56, 5.59, 9.17], [3.91, 6.32, 10.35], [3.1, 8.84, 10.36], [1.57, 7.02, 11.44], [0.79, 9.53, 11.44], [3.92, 7.76, 12.69], [3.12, 5.23, 12.69], [1.57, 7.02, 13.94], [0.79, 9.53, 13.95], [3.1, 8.84, 15.03], [3.91, 6.32, 15.03], [0.78, 8.12, 16.21], [1.56, 5.59, 16.21], [3.12, 7.4, 17.33], [3.91, 9.92, 17.34], [0.78, 6.66, 18.49], [1.56, 9.18, 18.5], [3.91, 8.48, 19.61], [3.12, 5.96, 19.61], [1.56, 7.74, 20.78], [0.78, 5.22, 20.77], [3.91, 7.02, 21.88], [3.12, 9.54, 21.88], [0.76, 8.82, 23.06], [1.58, 6.3, 23.06], [6.26, 6.3, 2.32], [5.45, 8.82, 2.32], [8.59, 7.02, 3.5], [7.8, 9.54, 3.5], [6.25, 7.74, 4.61], [5.47, 5.22, 4.61], [8.59, 8.48, 5.77], [7.8, 5.95, 5.77], [5.46, 6.66, 6.89], [6.25, 9.19, 6.89], [7.8, 7.41, 8.05], [8.59, 9.93, 8.04], [5.45, 8.12, 9.16], [6.25, 5.6, 9.17], [8.6, 6.31, 10.34], [7.78, 8.86, 10.31], [6.22, 7.01, 11.4], [5.46, 9.56, 11.43], [8.23, 7.87, 12.69], [7.75, 5.23, 12.69], [6.22, 7.01, 13.98], [5.45, 9.56, 13.95], [7.78, 8.86, 15.07], [8.6, 6.31, 15.04], [5.45, 8.12, 16.22], [6.25, 5.6, 16.21], [7.8, 7.41, 17.33], [8.59, 9.93, 17.34], [5.46, 6.67, 18.49], [6.25, 9.19, 18.49], [8.59, 8.48, 19.61], [7.8, 5.95, 19.61], [6.25, 7.74, 20.77], [5.46, 5.22, 20.77], [8.59, 7.02, 21.88], [7.8, 9.54, 21.88], [5.45, 8.82, 23.06], [6.26, 6.3, 23.06], [6.26, 11.34, 2.32], [5.45, 13.87, 2.32], [8.59, 12.07, 3.5], [7.8, 14.59, 3.5], [6.24, 12.79, 4.61], [5.47, 10.26, 4.61], [8.59, 13.52, 5.77], [7.81, 11.0, 5.77], [5.46, 11.71, 6.89], [6.24, 14.24, 6.89], [7.81, 12.46, 8.05], [8.59, 14.98, 8.06], [5.47, 13.18, 9.17], [6.26, 10.65, 9.16], [8.6, 11.36, 10.36], [7.79, 13.89, 10.37], [6.25, 12.08, 11.43], [5.44, 14.61, 11.43], [8.6, 12.84, 12.69], [7.76, 10.35, 12.69], [6.25, 12.09, 13.95], [5.44, 14.61, 13.95], [7.79, 13.89, 15.02], [8.6, 11.36, 15.02], [5.47, 13.18, 16.22], [6.26, 10.65, 16.22], [7.81, 12.46, 17.34], [8.59, 14.98, 17.32], [5.46, 11.71, 18.49], [6.24, 14.24, 18.5], [8.59, 13.52, 19.61], [7.81, 11.0, 19.61], [6.25, 12.79, 20.77], [5.46, 10.26, 20.77], [8.59, 12.07, 21.89], [7.8, 14.59, 21.88], [5.44, 13.87, 23.06], [6.26, 11.35, 23.06], [0.64, 2.27, 12.69]]}, "run_times": ["search for forms and paths on the learned potential PET-MAD, 14 runs (96 to 177 atoms): 2 to 1,035 s each on 8 vCPUs (AMD EPYC, Intel Xeon).", "search for forms and paths on the learned potential PET-MAD (177 atoms): 2,502 s on 16 vCPUs (Intel Xeon).", "r²SCAN relaxations of forms, paths and saddles in the DFT code, 17 runs (176 to 177 atoms): 131 to 1,419 s each on 16 vCPUs (AMD EPYC, Intel Xeon).", "r²SCAN single point, with a search for lower electronic states, in the DFT code, 12 runs (97 to 177 atoms): 39 to 101 s each on one H100.", "PBEsol stresses of the perfect crystal, for its lattice, in the DFT code (2 atoms): 13 s on 16 vCPUs (AMD EPYC).", "PBEsol single point, with a search for lower electronic states, in the DFT code, 6 runs (176 to 177 atoms): 31 to 35 s each on one H100.", "RPBE stresses of the perfect crystal, for its lattice, in the DFT code (2 atoms): 13 s on 16 vCPUs (AMD EPYC).", "RPBE single point, with a search for lower electronic states, in the DFT code, 6 runs (176 to 177 atoms): 34 to 44 s each on one H100.", "r²SCAN relaxations of forms, paths and saddles in the DFT code, 4 runs (96 to 97 atoms): 68 to 627 s each on 8 vCPUs (AMD EPYC).", "r²SCAN single point, with a search for lower electronic states, in the DFT code, 2 runs (96 atoms): 357 s each on 16 vCPUs (AMD EPYC).", "PBEsol single point, with a search for lower electronic states, in the DFT code, 4 runs (96 to 97 atoms): 311 to 386 s each on 8 vCPUs (AMD EPYC).", "RPBE single point, with a search for lower electronic states, in the DFT code, 4 runs (96 to 97 atoms): 366 to 413 s each on 8 vCPUs (AMD EPYC).", "r²SCAN single point, with a search for lower electronic states, in the DFT code, 2 runs (97 atoms): 35 to 36 s each on one H200."]}